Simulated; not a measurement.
{"material": "R3m Sb₂TeSe₂(0001) on I4/mmm SrO₂(001)", "family": "junctions of semiconductors and insulators", "design": {"substrate": "SrO2", "film": "Sb2TeSe2", "fit": 1}, "method": "One abrupt interface between two stoichiometric slabs in vacuum, at 0 K, with the film strained to the substrate. Indices are on the axes of each space group's standard setting. Each crystal was relaxed beforehand in r²SCAN+rVV10 in VASP. The learned potential PET-MAD ranked its faces and endings, and with D3 chose the arrangement, and but for magnetic metals and some other magnets set the film's thinning and inner displacements and each slab's far face, which DFT holds as they are. r²SCAN+rVV10 in our DFT code (PAW, 480 eV, dipole correction) relaxed up to 6 Å on each side of the interface, and the same atoms of each slab alone, for up to three pairs of endings. The values are those of the pair with the highest work of separation less the cost of its two cuts, which is the potential's less what the bare slabs gain in DFT. Band edges are those of the unstrained bulk crystals in HSE06, plus any spin–orbit shift, lined up by the atoms' potentials in each slab's middle, and followed to the interface along any field there. The spin–orbit shifts of Sb₂TeSe₂ are HSE06's own, on that build. They're how far the whole zone's edges move, against the mean potential, when the coupling is turned on. The spin–orbit shifts of SrO₂ are from r²SCAN in VASP. A bare slab's levels follow its field only until a band edge reaches the Fermi level, but the dipole follows it all the way, as the joined cell's levels do.", "check_against_measurements": {"summary": "The valence offsets were compared with published measurements on 103 pairs, whatever face was measured, and the conduction offsets on 40, many of them derived from measured gaps. They were 0.91 and 0.93 eV off (root mean square). Half of the valence offsets were within 0.38 eV, but 19 missed by over 1 eV, and the worst by 3.9 eV. Sorted afterwards, those with a face that is said to be made neutral by a partly filled plane, or with a warning of a field, did no better than predicting no change, and those with a gap of over 6 eV were about 1.2 eV off. The work and the dipole are unchecked. About a fifth of the library was added after this comparison: most of its magnets, ordered alloys and semimetals, every crystal of over 24 atoms, and those with Pr, Nd or a noble gas.", "properties": {"valence offset": {"bar": "missed, with a mean error in a change of 0.92 eV, against a bar of 0.35 and 1.76 for predicting no change", "least_change_taken_as_resolved": "0.95 eV"}, "conduction offset": {"bar": "missed, with a mean error in a change of 0.70 eV, against a bar of 0.35 and 1.42 for predicting no change", "least_change_taken_as_resolved": "0.95 eV"}}}, "known_limit": "Our DFT code often warns that a k-mesh, which is shifted off Γ, lacks the crystal's symmetry. For 107 bulk crystals with that warning, the HSE06 gaps were within 0.1 eV of VASP's. Its effect on the slabs is untested.", "warnings": ["Nothing tests how far the two crystals would react in time, or whether this interface could be grown. Other faces, endings or oxygen contents can give very different values."], "caution": "Some of these results are doubtful; see the notes after them.", "substrate": {"formula": "SrO2", "space_group": "I4/mmm", "lattice_lengths_A": [3.532, 3.532, 6.64], "face": "(001)", "cells_in_the_ending": 1, "outer_planes_before_relaxing": "O, Sr at 0.7 Å, O at 1.5 Å", "on_the_relaxed_bare_face": "each element's outermost atom lies at a depth of 0.0 Å for O and 0.8 Å for Sr", "hse06_gap_eV": 4.7, "r2scan_rvv10_gap_without_spin_orbit_coupling_eV": 3.46, "spin_orbit_coupling_included": true, "bare_ionisation_energy_eV": 5.97, "bare_electron_affinity_eV": 1.27}, "film": {"formula": "Sb2TeSe2", "space_group": "R3m", "lattice_lengths_A": [4.113, 4.113, 29.757], "face": "(0001)", "cells_in_the_ending": 1, "outer_planes_before_relaxing": "Te, Sb at 1.8 Å", "on_the_relaxed_bare_face": "each element's outermost atom lies at a depth of 0.0 Å for Te, 1.7 Å for Sb and 3.6 Å for Se", "note": "The lattice lengths are the unstrained crystal's, and the bare levels the strained film's.", "hse06_gap_eV": 0.33, "r2scan_rvv10_gap_without_spin_orbit_coupling_eV": 0.57, "spin_orbit_coupling_included": true, "bare_ionisation_energy_eV": null, "bare_electron_affinity_eV": null}, "fit": "5 cells of Sb₂TeSe₂(0001) on 6 of SrO₂(001), with [10-10] along [100], in 74.8 Å² and 183 atoms; the film is strained by +3.0% and −0.9% in the plane and −0.9% along its normal", "values": {"valence_offset_eV": 1.15, "conduction_offset_eV": -3.22, "work_of_separation_J_per_m2": 0.35, "shortest_distance_across_A": 3.31, "interface_dipole_eV": 0.14, "alignment": "straddling (type I), with the lower conduction edge in Sb₂TeSe₂ and the higher valence edge in Sb₂TeSe₂"}, "standard_errors": {"valence_offset_eV": 0.1, "conduction_offset_eV": 0.1, "interface_dipole_eV": 0.1}, "definitions": {"valence_offset_eV": "The film's valence edge less the substrate's.", "conduction_offset_eV": "The film's conduction edge less the substrate's.", "work_of_separation_J_per_m2": "The energy to part the interface into two relaxed slabs, with the film still strained.", "shortest_distance_across_A": "The shortest distance between an atom of the substrate and one of the film.", "interface_dipole_eV": "How far joining raises the film's levels against the substrate's, from where a common vacuum level puts them.", "standard_errors": "Rough allowances for tied endings, a field in a slab, charge in r²SCAN's bands or a semimetal's gap on the k-mesh. They aren't statistical, and leave out the method's own error."}, "search": ["the learned potential PET-MAD, with D3's dispersion, relaxed 32 placings, and has a work of separation of 0.36 J/m² for this one", "SrO₂ ends, before relaxing and in one cell of its face, in O, Sr at 0.7 Å, O at 1.5 Å", "Sb₂TeSe₂ ends, before relaxing and in one cell of its face, in Te, Sb at 1.8 Å"], "other_endings": [], "bonding": "shortest distance across 3.31 Å (Te–O, the film's atom first); contacts within 1.17 times their covalent radii and 0.7 Å of both atoms' shortest: Te–Sr 6.7 per nm² at 3.61–3.86 Å", "structure": {"cell_A": [[-7.063, 0.0, 0.0], [-3.532, -10.595, 0.0], [0.0, 0.0, 60.48]], "symbols": "O Sr O O Sr O O Sr O O Sr O O Sr O O Sr O O Sr O O Sr O O Sr O O Sr O O Sr O O Sr O O Sr O O Sr O O Sr O O Sr O O Sr O O Sr O O Sr O O Sr O O Sr O O Sr O O Sr O O Sr O O Sr O O Sr O O Sr O O Sr O O Sr O O Sr O O Sr O O Sr O O Sr O O Sr O O Sr O O Sr O Se Sb Se Sb Te Se Sb Se Sb Te Se Sb Se Sb Te Se Sb Se Sb Te Se Sb Se Sb Te Se Sb Se Sb Te Se Sb Se Sb Te Se Sb Se Sb Te Se Sb Se Sb Te Se Sb Se Sb Te Se Sb Se Sb Te Se Sb Se Sb Te Se Sb Se Sb Te Se Sb Se Sb Te Se Sb Se Sb Te", "substrate_atoms": 108, "positions_from_the_learned_potential_A": [[-3.54, -3.54, 6.51], [-5.3, -5.3, 7.31], [-3.53, -3.54, 8.02], [-5.31, -5.29, 9.86], [-7.07, -7.06, 10.61], [-5.3, -5.3, 11.35], [-7.06, -7.06, 13.17], [-5.3, -5.3, 13.92], [-7.06, -7.06, 14.67], [-5.3, -5.3, 16.49], [-7.06, -7.06, 17.24], [-5.3, -5.3, 17.99], [-7.06, -7.06, 19.81], [-5.29, -5.3, 20.56], [-7.06, -7.07, 21.31], [-5.3, -5.29, 23.15], [-7.06, -7.06, 23.87], [-5.29, -5.3, 24.65], [-3.54, -0.01, 6.51], [-5.3, -1.77, 7.31], [-3.53, -0.01, 8.02], [-5.31, -1.76, 9.86], [-7.07, -3.53, 10.61], [-5.3, -1.77, 11.35], [-7.06, -3.53, 13.17], [-5.3, -1.77, 13.92], [-7.06, -3.53, 14.67], [-5.3, -1.77, 16.49], [-7.06, -3.53, 17.24], [-5.3, -1.77, 17.99], [-7.06, -3.53, 19.81], [-5.3, -1.77, 20.56], [-7.06, -3.53, 21.31], [-5.29, -1.76, 23.15], [-7.06, -3.53, 23.87], [-5.3, -1.77, 24.66], [-7.07, -3.54, 6.51], [-1.77, -5.3, 7.31], [-7.07, -3.54, 8.02], [-1.78, -5.29, 9.86], [-3.54, -7.06, 10.61], [-1.77, -5.3, 11.35], [-3.53, -7.06, 13.17], [-1.77, -5.3, 13.92], [-3.53, -7.06, 14.67], [-1.77, -5.3, 16.49], [-3.53, -7.06, 17.24], [-1.77, -5.3, 17.99], [-3.53, -7.06, 19.81], [-8.83, -5.3, 20.56], [-3.52, -7.07, 21.31], [-1.77, -5.29, 23.15], [-3.53, -7.06, 23.87], [-8.82, -5.3, 24.65], [-0.0, -0.01, 6.51], [-1.77, -1.77, 7.31], [-0.0, -0.01, 8.02], [-1.78, -1.76, 9.86], [-3.54, -3.53, 10.61], [-1.77, -1.77, 11.35], [-3.53, -3.53, 13.17], [-1.77, -1.77, 13.92], [-3.53, -3.53, 14.67], [-1.77, -1.77, 16.49], [-3.53, -3.53, 17.24], [-1.77, -1.77, 17.99], [-3.53, -3.53, 19.81], [-1.77, -1.77, 20.56], [-3.53, -3.54, 21.31], [-1.77, -1.76, 23.15], [-3.53, -3.53, 23.87], [-1.75, -1.77, 24.65], [-3.54, -7.07, 6.51], [-5.3, -8.84, 7.31], [-3.53, -7.07, 8.02], [-5.31, -8.82, 9.86], [-7.07, -10.59, 10.61], [-5.3, -8.83, 11.35], [-3.53, 0.0, 13.17], [-5.3, -8.83, 13.92], [-3.53, 0.0, 14.67], [-5.3, -8.83, 16.49], [-3.53, 0.0, 17.24], [-5.3, -8.83, 17.99], [-3.53, 0.0, 19.81], [-5.3, -8.83, 20.56], [-3.53, -0.0, 21.31], [-5.3, -8.83, 23.15], [-7.06, -10.59, 23.87], [-5.28, -8.83, 24.65], [-7.07, -7.07, 6.51], [-8.83, -8.84, 7.31], [-7.07, -7.07, 8.02], [-8.84, -8.82, 9.86], [-3.54, -10.59, 10.61], [-8.83, -8.83, 11.35], [0.0, 0.0, 13.17], [-8.83, -8.83, 13.92], [0.0, 0.0, 14.67], [-8.83, -8.83, 16.49], [0.0, 0.0, 17.24], [-8.83, -8.83, 17.99], [0.0, 0.0, 19.81], [-8.83, -8.83, 20.56], [-7.06, -0.0, 21.31], [-8.83, -8.82, 23.15], [-10.59, -10.59, 23.86], [-8.83, -8.83, 24.66], [-4.92, -10.59, 53.97], [-2.56, -2.11, 52.5], [-7.21, -2.11, 50.69], [-4.82, -10.59, 48.86], [-9.51, -10.58, 47.11], [-7.22, -2.11, 44.13], [-4.86, -10.59, 42.64], [-9.55, -10.59, 40.86], [-7.18, -2.11, 39.03], [-4.8, -10.58, 37.27], [-9.58, -10.59, 34.3], [-7.22, -2.11, 32.81], [-4.79, -10.59, 31.03], [-5.93, -4.21, 29.18], [-7.09, -2.12, 27.45], [-4.92, -2.11, 53.97], [-6.09, -4.23, 52.5], [-3.68, -4.23, 50.69], [-4.82, -2.11, 48.86], [-2.44, -2.11, 47.11], [-3.69, -4.23, 44.13], [-4.86, -2.11, 42.64], [-2.48, -2.11, 40.86], [-3.65, -4.23, 39.03], [-4.8, -2.11, 37.27], [-2.52, -2.11, 34.3], [-3.69, -4.23, 32.81], [-4.82, -2.11, 31.0], [-2.4, -6.36, 29.18], [-3.54, -4.21, 27.47], [-4.92, -6.35, 53.97], [-6.09, -8.47, 52.5], [-3.68, -8.47, 50.69], [-4.82, -6.35, 48.86], [-2.44, -6.35, 47.11], [-3.69, -8.47, 44.13], [-4.86, -6.35, 42.64], [-2.48, -6.35, 40.86], [-3.65, -8.47, 39.03], [-4.8, -6.35, 37.27], [-2.52, -6.35, 34.3], [-3.69, -8.47, 32.81], [-4.8, -6.34, 31.02], [-9.46, -10.58, 29.18], [-3.56, -8.45, 27.45], [-8.45, -4.23, 53.97], [-2.56, -6.35, 52.5], [-7.21, -6.35, 50.69], [-8.36, -4.23, 48.86], [-5.98, -4.23, 47.11], [-7.22, -6.35, 44.13], [-8.4, -4.23, 42.64], [-6.01, -4.23, 40.86], [-7.18, -6.35, 39.03], [-8.33, -4.23, 37.27], [-6.05, -4.23, 34.3], [-7.22, -6.35, 32.81], [-8.33, -4.23, 31.02], [-5.92, -8.45, 29.19], [-7.08, -6.37, 27.47], [-8.45, -8.47, 53.97], [-9.62, -10.59, 52.5], [-7.21, -10.58, 50.69], [-8.36, -8.47, 48.86], [-5.98, -8.47, 47.11], [-7.22, -10.59, 44.13], [-8.4, -8.47, 42.64], [-6.01, -8.47, 40.86], [-7.18, -10.59, 39.03], [-8.33, -8.47, 37.27], [-6.05, -8.47, 34.3], [-7.22, -10.59, 32.81], [-8.35, -8.47, 31.0], [-2.39, -2.12, 29.19], [-7.07, -10.58, 27.48]], "relaxed_positions_A": [[-3.54, -3.54, 6.51], [-5.3, -5.3, 7.31], [-3.53, -3.54, 8.02], [-5.31, -5.29, 9.86], [-7.07, -7.06, 10.61], [-5.3, -5.3, 11.35], [-7.06, -7.06, 13.17], [-5.3, -5.3, 13.92], [-7.06, -7.06, 14.67], [-5.3, -5.3, 16.49], [-7.06, -7.06, 17.24], [-5.3, -5.3, 17.99], [-7.06, -7.06, 19.81], [-5.3, -5.3, 20.56], [-7.06, -7.06, 21.3], [-5.3, -5.3, 23.14], [-7.06, -7.06, 23.84], [-5.3, -5.3, 24.64], [-3.54, -0.01, 6.51], [-5.3, -1.77, 7.31], [-3.53, -0.01, 8.02], [-5.31, -1.76, 9.86], [-7.07, -3.53, 10.61], [-5.3, -1.77, 11.35], [-7.06, -3.53, 13.17], [-5.3, -1.77, 13.92], [-7.06, -3.53, 14.67], [-5.3, -1.77, 16.49], [-7.06, -3.53, 17.24], [-5.3, -1.77, 17.99], [-7.06, -3.53, 19.81], [-5.3, -1.77, 20.56], [-7.06, -3.53, 21.3], [-5.29, -1.76, 23.14], [-7.06, -3.53, 23.84], [-5.3, -1.77, 24.64], [-7.07, -3.54, 6.51], [-1.77, -5.3, 7.31], [-7.07, -3.54, 8.02], [-1.78, -5.29, 9.86], [-3.54, -7.06, 10.61], [-1.77, -5.3, 11.35], [-3.53, -7.06, 13.17], [-1.77, -5.3, 13.92], [-3.53, -7.06, 14.67], [-1.77, -5.3, 16.49], [-3.53, -7.06, 17.24], [-1.77, -5.3, 17.99], [-3.53, -7.06, 19.81], [-8.83, -5.3, 20.56], [-3.53, -7.07, 21.3], [-1.77, -5.29, 23.14], [-3.53, -7.06, 23.84], [-8.83, -5.3, 24.64], [-0.0, -0.01, 6.51], [-1.77, -1.77, 7.31], [-0.0, -0.01, 8.02], [-1.78, -1.76, 9.86], [-3.54, -3.53, 10.61], [-1.77, -1.77, 11.35], [-3.53, -3.53, 13.17], [-1.77, -1.77, 13.92], [-3.53, -3.53, 14.67], [-1.77, -1.77, 16.49], [-3.53, -3.53, 17.24], [-1.77, -1.77, 17.99], [-3.53, -3.53, 19.81], [-1.76, -1.77, 20.56], [-3.53, -3.53, 21.3], [-1.77, -1.76, 23.13], [-3.53, -3.53, 23.84], [-1.76, -1.77, 24.64], [-3.54, -7.07, 6.51], [-5.3, -8.84, 7.31], [-3.53, -7.07, 8.02], [-5.31, -8.82, 9.86], [-7.07, -10.59, 10.61], [-5.3, -8.83, 11.35], [-3.53, 0.0, 13.17], [-5.3, -8.83, 13.92], [-3.53, 0.0, 14.67], [-5.3, -8.83, 16.49], [-3.53, 0.0, 17.24], [-5.3, -8.83, 17.99], [-3.53, 0.0, 19.81], [-5.3, -8.83, 20.56], [-3.53, -0.0, 21.3], [-5.3, -8.83, 23.13], [-7.06, -10.59, 23.84], [-5.29, -8.83, 24.64], [-7.07, -7.07, 6.51], [-8.83, -8.84, 7.31], [-7.07, -7.07, 8.02], [-8.84, -8.82, 9.86], [-3.54, -10.59, 10.61], [-8.83, -8.83, 11.35], [0.0, 0.0, 13.17], [-8.83, -8.83, 13.92], [0.0, 0.0, 14.67], [-8.83, -8.83, 16.49], [0.0, 0.0, 17.24], [-8.83, -8.83, 17.99], [0.0, 0.0, 19.81], [-8.83, -8.83, 20.56], [-7.06, -0.0, 21.3], [-8.82, -8.83, 23.14], [-10.59, -10.59, 23.84], [-8.83, -8.83, 24.64], [-4.92, -10.59, 53.98], [-2.55, -2.11, 52.51], [-7.21, -2.11, 50.7], [-4.82, -10.58, 48.87], [-9.5, -10.58, 47.12], [-7.22, -2.11, 44.14], [-4.86, -10.58, 42.65], [-9.54, -10.58, 40.87], [-7.18, -2.11, 39.04], [-4.79, -10.58, 37.29], [-9.58, -10.59, 34.31], [-7.22, -2.11, 32.82], [-4.79, -10.58, 31.02], [-5.93, -4.21, 29.19], [-7.08, -2.11, 27.43], [-4.92, -2.11, 53.98], [-6.09, -4.23, 52.51], [-3.68, -4.22, 50.7], [-4.82, -2.11, 48.87], [-2.44, -2.1, 47.12], [-3.69, -4.23, 44.14], [-4.86, -2.11, 42.65], [-2.48, -2.11, 40.87], [-3.64, -4.22, 39.04], [-4.79, -2.1, 37.29], [-2.51, -2.11, 34.31], [-3.68, -4.23, 32.82], [-4.81, -2.11, 30.99], [-2.4, -6.36, 29.19], [-3.55, -4.22, 27.44], [-4.92, -6.35, 53.98], [-6.09, -8.47, 52.51], [-3.68, -8.46, 50.7], [-4.82, -6.34, 48.87], [-2.44, -6.34, 47.12], [-3.69, -8.47, 44.14], [-4.86, -6.34, 42.65], [-2.48, -6.34, 40.87], [-3.64, -8.46, 39.04], [-4.79, -6.34, 37.29], [-2.51, -6.35, 34.31], [-3.68, -8.46, 32.82], [-4.8, -6.35, 31.01], [-9.46, -10.58, 29.2], [-3.55, -8.46, 27.43], [-8.45, -4.23, 53.98], [-2.55, -6.35, 52.51], [-7.21, -6.34, 50.7], [-8.35, -4.22, 48.87], [-5.97, -4.22, 47.12], [-7.22, -6.35, 44.14], [-8.39, -4.23, 42.65], [-6.01, -4.23, 40.87], [-7.18, -6.34, 39.04], [-8.33, -4.22, 37.29], [-6.04, -4.23, 34.31], [-7.22, -6.34, 32.82], [-8.33, -4.23, 31.01], [-5.93, -8.45, 29.18], [-7.08, -6.36, 27.44], [-8.45, -8.47, 53.98], [-9.62, -10.59, 52.51], [-7.21, -10.58, 50.7], [-8.35, -8.46, 48.87], [-5.97, -8.46, 47.12], [-7.22, -10.59, 44.14], [-8.39, -8.46, 42.65], [-6.01, -8.46, 40.87], [-7.18, -10.58, 39.04], [-8.33, -8.46, 37.29], [-6.04, -8.47, 34.31], [-7.22, -10.58, 32.82], [-8.34, -8.47, 30.99], [-2.39, -2.12, 29.18], [-7.08, -10.58, 27.45]], "largest_force_eV_per_A": 0.02}, "notes_on_the_results": {"warnings": ["The slab of Sb₂TeSe₂ carries a field, by which its levels are put 0.69 eV lower at the interface than in its middle. The values are less sure for that.", "In the slab of Sb₂TeSe₂, the elements' potentials have shifted from the bulk's by amounts that differ by 0.28 eV, and their mean places its edges.", "Alone, the slab of Sb₂TeSe₂ has states deep in its gap, as a face that isn't fully reconstructed does. Its bare levels, the dipole and the work may therefore be far from a real surface's, and so may the line-up where the crystals hardly bond.", "Spin–orbit coupling may close or invert Sb₂TeSe₂'s gap, so its edges may be out by a few tenths of an eV.", "The comparison with measurements had no search of the whole zone, and took every spin–orbit shift from r²SCAN, so it doesn't test how the edges of Sb₂TeSe₂ are found here."], "why_null": "Values of bare_ionisation_energy_eV and bare_electron_affinity_eV that aren't known to be sound are left out."}, "run_times": ["structure search with the learned potential PET-MAD and D3 (183 atoms): 321 s on 16 vCPUs (AMD EPYC).", "r²SCAN+rVV10 potentials and edges of a bulk crystal in our DFT code, 2 runs (3 to 5 atoms): 6 to 7 s each on 16 vCPUs (AMD EPYC, Intel Xeon).", "HSE06 band edges of a bulk crystal in our DFT code, 2 runs (3 to 5 atoms): 8 to 21 s each on 16 vCPUs (Intel Xeon).", "r²SCAN+rVV10 relaxation of a slab in our DFT code, 3 runs (75 to 183 atoms): 166 to 839 s each on 16 vCPUs (Intel Xeon).", "r²SCAN+rVV10 single point of a slab in our DFT code, 3 runs (75 to 183 atoms): 112 to 619 s each on 16 vCPUs (Intel Xeon).", "HSE06 band edges of SrO₂, at listed points and over the zone, in our DFT code (3 atoms): 11 s on 16 vCPUs (Intel Xeon).", "HSE06 band edges of Sb₂TeSe₂, at listed points and over the zone, in our DFT code (5 atoms): 22 s on 16 vCPUs (Intel Xeon).", "HSE06 band edges of Sb₂TeSe₂ over the zone, without and with spin–orbit coupling, each started from r²SCAN, in our DFT code (5 atoms): 251 s on 16 vCPUs (Intel Xeon)."]}